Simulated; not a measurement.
{"subject": "Diffusion of N along the Σ11 (332)[1-10] symmetric tilt boundary of Mo (bcc)", "series": ["Solutes and the host's own atoms diffusing along the Σ11 (332)[1-10] symmetric tilt boundary of Mo (bcc), in which the moving element changes", "Diffusion of N along grain boundaries of Mo (bcc), in which the boundary changes", "Diffusion of N along the Σ11 (332)[1-10] symmetric tilt boundary of metals, in which the host changes"], "method": "Plane-wave PAW r²SCAN, at a cutoff of 510 eV, with no spin–orbit coupling, zero-point energy, tunnelling or entropy. The periodic cell has 152 sites and one defect, 10.3 Å from its images. Its size is fixed, as are the atoms at its second boundary, 13.0 Å away. The perfect crystal's cell has 128 sites, and meshes that are about as dense. A learned potential proposed the defect's forms and the hops between them, some of several atoms at once, within about 4.5 Å of the boundary. An optimiser of ours then relaxed on r²SCAN's forces the forms that might be lowest, and the forms and saddles of the lowest routes, aiming at 0.03 eV/Å, on 4 k-points and with a Gaussian smearing of 0.25 eV. Those runs had no spin. Hops in which atoms pass from site to site in a ring round the cell were left out. Each relaxed hop was traced from end to end, in steps that move no atom by more than about 1 Å, so a short one may have no points but its ends and its top. No frequencies were calculated. Each energy is a single point on 24 k-points, with a search for lower electronic states, extrapolated from a smearing of 0.15 eV. There the program solves a few k-points and interpolates to the rest, and the search's trials take a coarser mesh. The other methods are such single points on r²SCAN's deciding structures, on 24 k-points, scaled to their own volume of Mo: PBEsol (480 eV, lengths × 0.9932) and RPBE (480 eV, lengths × 1.008). Lengths, charges and moments are r²SCAN's. A route is a chain of hops that carries N on without end, at least partly along the named direction, and its migration barrier is its highest point over that defect's lowest form. Each activation energy counts from the lowest state in its own cell, so where the boundary binds the mover it can have a higher one than the crystal and still carry more. An activation energy adds the cost of forming that defect from the lowest state of N in the same cell, with the host's atoms taken from or given to the perfect crystal. N was made to travel only as an interstitial.", "known_errors": "In random cases without a gap, a second search, twice as hard and on another potential, changed the easiest direction's value by 0.03 eV on average (2% of the mean value), and by over 0.1 eV in 4 of 32, and the other direction's by 0.02 eV on average (1% of the mean value), and by over 0.1 eV in 3 of 32. In tests, mostly of metals' grain boundaries, a new search in a cell of about twice the area changed the easiest direction's value by 0.15 eV on average (8% of the mean value), and by over 0.1 eV in 7 of 12, and the other direction's by 0.13 eV on average (6% of the mean value), and by over 0.1 eV in 3 of 11. One ordered boundary or interface at 0 K isn't a real one, which is more disordered and has many routes.", "lab_check": "This sort missed its lab check, of activation energies in metals. Differences between guests in one metal were off by 0.41 eV, or 148% of their measured size. Differences between metals' self-diffusion were off by 0.50 eV, or 54% of their measured size. Most guests' measurements are of the triple product, which includes segregation, and were compared with the route's top over the guest in the perfect crystal. The median of three of our higher-energy boundaries stood for a polycrystal. Each was taken in its easiest direction, though a real polycrystal needs the harder ones too.", "clean_boundary": {"method": "r²SCAN", "crystal": "bcc", "sigma": 11, "disorientation_deg": 50.48, "energy_J_m2": 1.934, "excess_volume_A": 0.22, "work_of_separation_J_m2": 4.58, "roomiest_hole_radius_A": 2.0, "roomiest_hole_radius_in_the_bulk_A": 1.76, "repeat_in_coincidence_cells": 1, "found_by": "A search of 5,443 trials on interatomic potentials, ranked by the learned PET-MAD, varied the grains' slide, the boundary's number of atoms and its repeat, at the crystal's composition. r²SCAN relaxed the lowest candidates, and this is the lowest of those that ended soundly, or the simplest that ties with it. Another form lies within 3% of its energy."}, "in_the_perfect_crystal": [{"defect": "N on a site", "searched": {"PET-MAD": {"starts": 5, "forms": 1}, "r²SCAN": {"forms": 1}}, "forms": [{"form": "A", "N": {"neighbours_A": {"Mo": [2.03, 2.12, 2.12, 2.12, 2.12]}, "next_atom_beyond_those_A": 3.45, "Voronoi_volume_A3": 12.8, "from_the_nearest_Mo_site_A": 1.37, "Bader_charge_e": -1.41}, "over_the_lowest_form_eV": {"r²SCAN": 0.0}}], "lowest_form_over_the_lowest_state_of_N_here_eV": {"r²SCAN": 1.05, "PBEsol": 0.96, "RPBE": 0.87}}, {"defect": "N as an interstitial", "searched": {"PET-MAD": {"starts": 18, "forms": 1, "paths": 10}, "r²SCAN": {"forms": 1, "paths": 1}}, "forms": [{"form": "A", "N": {"neighbours_A": {"Mo": [1.93, 1.93, 2.19, 2.19, 2.19, 2.19]}, "next_atom_beyond_those_A": 3.54, "Voronoi_volume_A3": 9.2, "Bader_charge_e": -1.54}, "over_the_lowest_form_eV": {"r²SCAN": 0.0}}], "lowest_form_over_the_lowest_state_of_N_here_eV": {"r²SCAN": 0.0, "PBEsol": 0.0, "RPBE": 0.0}, "main_hops": [{"hop": 1, "between_forms": ["A", "A"], "atoms_that_move_A": [["N", 1.57]], "N_at_the_top": {"neighbours_A": {"Mo": [1.95, 1.95, 1.95, 1.95]}, "next_atom_beyond_those_A": 2.87, "Voronoi_volume_A3": 10.0, "Bader_charge_e": -1.44}, "top_over_its_two_ends_eV": {"r²SCAN": [0.79, 0.79]}, "top_over_the_lowest_form_eV": {"r²SCAN": 0.79}}], "lowest_route_in_any_direction": {"hops_in_a_repeat": 2, "repeat_A": 3.15, "highest_hop": 1, "migration_barrier_eV": {"r²SCAN": 0.79, "PBEsol": 0.79, "RPBE": 0.68}}}], "at_the_boundary": [{"defect": "N on a site", "searched": {"PET-MAD": {"starts": 23, "forms": 12}, "r²SCAN": {"forms": 4}}, "forms": [{"form": "A", "N": {"height_A": 2.27, "neighbours_A": {"Mo": [2.08, 2.08, 2.1, 2.13, 2.14]}, "next_atom_beyond_those_A": 2.77, "Voronoi_volume_A3": 11.8, "from_the_nearest_Mo_site_A": 1.09, "Bader_charge_e": -1.46}, "over_the_lowest_form_eV": {"r²SCAN": 0.0}}], "lowest_form_over_the_lowest_state_of_N_here_eV": {"r²SCAN": 2.08, "PBEsol": 2.14, "RPBE": 1.97}}, {"defect": "N as an interstitial", "searched": {"PET-MAD": {"starts": 76, "forms": 46, "paths": 917}, "r²SCAN": {"forms": 15, "paths": 14, "further_tops_looked_at": 78}}, "forms": [{"form": "A", "N": {"height_A": 0.69, "neighbours_A": {"Mo": [2.07, 2.08, 2.11, 2.12, 2.15, 2.16]}, "next_atom_beyond_those_A": 3.42, "Voronoi_volume_A3": 9.9, "Bader_charge_e": -1.52}, "over_the_lowest_form_eV": {"r²SCAN": 0.0}}, {"form": "B", "N": {"height_A": 0.65, "neighbours_A": {"Mo": [1.99, 2.04, 2.04, 2.07, 2.07]}, "next_atom_beyond_those_A": 3.43, "Voronoi_volume_A3": 10.8, "Bader_charge_e": -1.45}, "over_the_lowest_form_eV": {"r²SCAN": 0.02}}, {"form": "C", "N": {"height_A": 2.03, "neighbours_A": {"Mo": [2.06, 2.07, 2.12, 2.12, 2.13, 2.18]}, "next_atom_beyond_those_A": 3.42, "Voronoi_volume_A3": 9.8, "Bader_charge_e": -1.53}, "over_the_lowest_form_eV": {"r²SCAN": 0.28}}, {"form": "D", "N": {"height_A": 1.1, "neighbours_A": {"Mo": [1.93, 1.96, 2.1, 2.19, 2.23, 2.23]}, "next_atom_beyond_those_A": 3.3, "Voronoi_volume_A3": 9.4, "Bader_charge_e": -1.54}, "over_the_lowest_form_eV": {"r²SCAN": 1.64}}], "lowest_form_over_the_lowest_state_of_N_here_eV": {"r²SCAN": 0.0, "PBEsol": 0.0, "RPBE": 0.0}, "main_hops": [{"hop": 1, "between_forms": ["A", "B"], "atoms_that_move_A": [["N", 1.86]], "N_at_the_top": {"height_A": 0.12, "neighbours_A": {"Mo": [1.91, 1.95, 2.23, 2.24]}, "next_atom_beyond_those_A": 2.63, "Voronoi_volume_A3": 11.5, "Bader_charge_e": -1.39}, "top_over_its_two_ends_eV": {"r²SCAN": [1.24, 1.23]}, "top_over_the_lowest_form_eV": {"r²SCAN": 1.24}}, {"hop": 2, "between_forms": ["B", "A"], "atoms_that_move_A": [["N", 1.87]], "N_at_the_top": {"height_A": 0.68, "neighbours_A": {"Mo": [1.94, 1.94, 2.06]}, "next_atom_beyond_those_A": 2.57, "Voronoi_volume_A3": 11.1, "Bader_charge_e": -1.37}, "top_over_its_two_ends_eV": {"r²SCAN": [1.35, 1.37]}, "top_over_the_lowest_form_eV": {"r²SCAN": 1.37}}, {"hop": 3, "between_forms": ["C", "C"], "atoms_that_move_A": [["N", 1.76]], "N_at_the_top": {"height_A": 1.98, "neighbours_A": {"Mo": [1.99, 2.01, 2.06]}, "next_atom_beyond_those_A": 2.63, "Voronoi_volume_A3": 11.3, "Bader_charge_e": -1.37}, "top_over_its_two_ends_eV": {"r²SCAN": [1.11, 1.11]}, "top_over_the_lowest_form_eV": {"r²SCAN": 1.39}}, {"hop": 4, "between_forms": ["D", "C"], "atoms_that_move_A": [["N", 1.7]], "N_at_the_top": {"height_A": 1.22, "neighbours_A": {"Mo": [1.95, 1.96, 2.02, 2.18, 2.22]}, "next_atom_beyond_those_A": 2.86, "Voronoi_volume_A3": 10.4, "Bader_charge_e": -1.47}, "top_over_its_two_ends_eV": {"r²SCAN": [0.31, 1.67]}, "top_over_the_lowest_form_eV": {"r²SCAN": 1.95}}], "lowest_route_along_[1-10]": {"hops_in_a_repeat": 3, "repeat_A": {"[1-10]": 4.46, "[11-3]": 0.0}, "highest_hop": 4, "migration_barrier_eV": {"r²SCAN": 1.95, "PBEsol": 2.03, "RPBE": 1.8}}, "lowest_route_along_[11-3]": {"hops_in_a_repeat": 4, "repeat_A": {"[1-10]": 0.0, "[11-3]": 5.22}, "highest_hop": 2, "migration_barrier_eV": {"r²SCAN": 1.37, "PBEsol": 1.4, "RPBE": 1.29}}}], "result": {"in the perfect crystal": {"carried_in_r²SCAN_by": "N as an interstitial", "activation_energy_eV": {"r²SCAN": 0.79, "PBEsol": 0.79, "RPBE": 0.68}}, "along [1-10]": {"carried_in_r²SCAN_by": "N as an interstitial", "activation_energy_eV": {"r²SCAN": 1.95, "PBEsol": 2.03, "RPBE": 1.8}}, "along [11-3]": {"carried_in_r²SCAN_by": "N as an interstitial", "activation_energy_eV": {"r²SCAN": 1.37, "PBEsol": 1.4, "RPBE": 1.29}}, "segregation_energy_eV_negative_if_bound": {"r²SCAN": -2.26, "PBEsol": -2.27, "RPBE": -2.11}, "easiest_top_over_the_lowest_state_in_the_perfect_crystal_eV": {"r²SCAN": -0.89, "PBEsol": -0.87, "RPBE": -0.82}, "easiest_direction_less_the_perfect_crystal_eV": {"r²SCAN": 0.58, "PBEsol": 0.6, "RPBE": 0.6}, "agreement": "The methods agree on the sign. In r²SCAN, PBEsol and RPBE the activation energy is higher along the boundary. They span 0.02 eV, or 3% of the largest.", "with_the_segregation_energy_counted": {"about": "That difference plus the segregation energy is the change in the activation energy of the flux of N, while it's dilute and in equilibrium with the perfect crystal. A strongly bound one soon fills its sites, and then gains less.", "easiest_direction_less_the_perfect_crystal_eV": {"r²SCAN": -1.68, "PBEsol": -1.67, "RPBE": -1.51}, "agreement": "The methods agree on the sign. In r²SCAN, PBEsol and RPBE that flux has a lower activation energy along the boundary. They span 0.17 eV, or 10% of the largest."}, "log10_rates": {"about": "The common logarithm of (kT/h) exp(−E/kT), per second, with that activation energy as E. The prefactor is assumed, and entropies and correlation are left out, so it may be off by a few powers of ten.", "at_100_C": {"easiest direction": {"r²SCAN": -5.6, "PBEsol": -6.0, "RPBE": -4.5, "spread": 1.5}, "perfect crystal": {"r²SCAN": 2.2, "PBEsol": 2.2, "RPBE": 3.7, "spread": 1.5}}, "at_400_C": {"easiest direction": {"r²SCAN": 2.9, "PBEsol": 2.7, "RPBE": 3.5, "spread": 0.8}, "perfect crystal": {"r²SCAN": 7.2, "PBEsol": 7.2, "RPBE": 8.1, "spread": 0.9}}}}, "structures": {"of": "N as an interstitial, at the boundary, relaxed in r²SCAN", "cell_A": [[8.9117, 5.225, 0.0], [-8.9117, 5.225, 0.0], [0.0, 0.0, 25.9668]], "boundary_at_z_A": 12.98, "symbols": "Mo Mo Mo Mo Mo Mo Mo Mo Mo Mo Mo Mo Mo Mo Mo Mo Mo Mo Mo Mo Mo Mo Mo Mo Mo Mo Mo Mo Mo Mo Mo Mo Mo Mo Mo Mo Mo Mo Mo Mo Mo Mo Mo Mo Mo Mo Mo Mo Mo Mo Mo Mo Mo Mo Mo Mo Mo Mo Mo Mo Mo Mo Mo Mo Mo Mo Mo Mo Mo Mo Mo Mo Mo Mo Mo Mo Mo Mo Mo Mo Mo Mo Mo Mo Mo Mo Mo Mo Mo Mo Mo Mo Mo Mo Mo Mo Mo Mo Mo Mo Mo Mo Mo Mo Mo Mo Mo Mo Mo Mo Mo Mo Mo Mo Mo Mo Mo Mo Mo Mo Mo Mo Mo Mo Mo Mo Mo Mo Mo Mo Mo Mo Mo Mo Mo Mo Mo Mo Mo Mo Mo Mo Mo Mo Mo Mo Mo Mo Mo Mo Mo Mo N", "lowest_form_A": [[-4.46, 6.32, 0.65], [-2.23, 10.14, 0.96], [-4.46, 8.68, 1.87], [-4.46, 6.07, 24.1], [-2.23, 7.52, 25.01], [-4.46, 8.94, 25.31], [0.0, 1.1, 0.65], [2.23, 4.91, 0.96], [0.0, 3.46, 1.87], [0.0, 0.85, 24.1], [2.23, 2.3, 25.01], [0.0, 3.71, 25.31], [0.0, 6.32, 0.65], [2.23, 10.14, 0.96], [0.0, 8.68, 1.87], [0.0, 6.07, 24.1], [2.23, 7.52, 25.01], [0.0, 8.94, 25.31], [4.46, 6.32, 0.65], [6.68, 10.14, 0.96], [4.46, 8.68, 1.87], [4.46, 6.07, 24.1], [6.68, 7.52, 25.01], [4.46, 8.94, 25.31], [-2.23, 7.26, 2.45], [-4.46, 5.82, 3.14], [-2.23, 9.63, 3.78], [-4.46, 8.2, 4.49], [-2.23, 6.78, 5.13], [-4.46, 5.35, 5.81], [-2.23, 9.15, 6.48], [-4.46, 7.72, 7.15], [-2.23, 6.3, 7.83], [-4.46, 10.1, 8.48], [-2.24, 8.68, 9.18], [-4.47, 7.26, 9.81], [-2.23, 5.81, 10.5], [-4.48, 9.62, 11.11], [-2.27, 8.18, 11.91], [-4.49, 6.76, 12.33], [-4.44, 9.35, 13.64], [-2.23, 5.62, 13.96], [-4.52, 6.98, 14.86], [-2.23, 8.38, 15.41], [-4.45, 9.86, 16.14], [-2.22, 6.03, 16.78], [-4.45, 7.47, 17.48], [-2.23, 8.89, 18.14], [-4.44, 10.32, 18.82], [-2.23, 6.52, 19.49], [-4.45, 7.95, 20.15], [-2.22, 9.38, 20.83], [-4.46, 5.58, 21.48], [-2.22, 7.01, 22.19], [-4.46, 8.42, 22.82], [-2.23, 9.87, 23.52], [2.23, 2.03, 2.45], [-0.0, 0.59, 3.15], [2.23, 4.41, 3.78], [-0.0, 2.98, 4.49], [2.22, 1.55, 5.13], [-0.0, 0.13, 5.81], [2.22, 3.92, 6.48], [-0.0, 2.5, 7.16], [2.22, 1.07, 7.83], [-0.0, 4.87, 8.48], [2.22, 3.44, 9.18], [-0.01, 2.03, 9.83], [2.22, 0.59, 10.52], [-0.0, 4.39, 11.1], [2.21, 2.94, 12.01], [-0.01, 1.52, 12.33], [-0.0, 4.13, 13.64], [2.2, 0.3, 13.94], [-0.01, 1.75, 14.84], [2.22, 3.19, 15.44], [0.01, 4.61, 16.16], [2.22, 0.82, 16.78], [0.0, 2.24, 17.48], [2.24, 3.67, 18.14], [0.0, 5.1, 18.81], [2.23, 1.3, 19.48], [0.0, 2.73, 20.15], [2.23, 4.16, 20.83], [0.0, 0.36, 21.48], [2.23, 1.79, 22.19], [0.0, 3.2, 22.82], [2.23, 4.64, 23.52], [2.23, 7.26, 2.45], [-0.0, 5.81, 3.14], [2.23, 9.63, 3.78], [-0.0, 8.2, 4.49], [2.23, 6.78, 5.13], [-0.0, 5.35, 5.81], [2.22, 9.15, 6.48], [0.0, 7.72, 7.15], [2.22, 6.3, 7.83], [-0.0, 10.1, 8.48], [2.23, 8.66, 9.18], [-0.0, 7.26, 9.81], [2.22, 5.82, 10.51], [0.01, 9.62, 11.1], [2.22, 8.17, 11.99], [0.03, 6.72, 12.32], [-0.1, 9.33, 13.64], [2.24, 5.52, 13.92], [0.14, 6.92, 14.96], [2.23, 8.42, 15.43], [0.01, 9.86, 16.14], [2.26, 6.03, 16.81], [0.01, 7.48, 17.5], [2.24, 8.9, 18.13], [0.0, 10.33, 18.81], [2.24, 6.52, 19.49], [0.01, 7.95, 20.16], [2.23, 9.38, 20.83], [0.0, 5.58, 21.48], [2.23, 7.01, 22.19], [0.0, 8.42, 22.82], [2.23, 9.87, 23.52], [6.68, 7.26, 2.45], [4.46, 5.81, 3.14], [6.68, 9.63, 3.78], [4.45, 8.2, 4.49], [6.68, 6.78, 5.14], [4.45, 5.35, 5.81], [6.68, 9.15, 6.48], [4.45, 7.72, 7.16], [6.68, 6.3, 7.84], [4.45, 10.1, 8.48], [6.68, 8.67, 9.19], [4.46, 7.26, 9.83], [6.67, 5.81, 10.53], [4.45, 9.62, 11.1], [6.68, 8.18, 12.04], [4.44, 6.77, 12.33], [4.45, 9.36, 13.62], [6.64, 5.64, 13.96], [4.45, 6.99, 14.86], [6.68, 8.42, 15.44], [4.46, 9.86, 16.13], [6.68, 6.03, 16.78], [4.46, 7.48, 17.48], [6.69, 8.89, 18.14], [4.46, 10.32, 18.81], [6.69, 6.53, 19.48], [4.46, 7.95, 20.15], [6.69, 9.38, 20.83], [4.46, 5.58, 21.48], [6.69, 7.01, 22.19], [4.46, 8.42, 22.82], [6.68, 9.87, 23.52], [-1.36, 7.57, 13.67]], "top_of_the_easiest_route_A": [[-4.46, 6.32, 0.65], [-2.23, 10.14, 0.96], [-4.46, 8.68, 1.87], [-4.46, 6.07, 24.1], [-2.23, 7.52, 25.01], [-4.46, 8.94, 25.31], [0.0, 1.1, 0.65], [2.23, 4.91, 0.96], [0.0, 3.46, 1.87], [0.0, 0.85, 24.1], [2.23, 2.3, 25.01], [0.0, 3.71, 25.31], [0.0, 6.32, 0.65], [2.23, 10.14, 0.96], [0.0, 8.68, 1.87], [0.0, 6.07, 24.1], [2.23, 7.52, 25.01], [0.0, 8.94, 25.31], [4.46, 6.32, 0.65], [6.68, 10.14, 0.96], [4.46, 8.68, 1.87], [4.46, 6.07, 24.1], [6.68, 7.52, 25.01], [4.46, 8.94, 25.31], [-2.23, 7.26, 2.45], [-4.46, 5.82, 3.14], [-2.23, 9.63, 3.78], [-4.46, 8.2, 4.49], [-2.23, 6.78, 5.13], [-4.46, 5.35, 5.81], [-2.23, 9.15, 6.48], [-4.46, 7.73, 7.15], [-2.24, 6.3, 7.82], [-4.46, 10.1, 8.48], [-2.24, 8.67, 9.18], [-4.46, 7.26, 9.82], [-2.22, 5.82, 10.52], [-4.46, 9.62, 11.12], [-2.24, 8.18, 12.01], [-4.46, 6.73, 12.32], [-4.47, 9.34, 13.63], [-2.22, 5.52, 13.93], [-4.45, 6.97, 14.85], [-2.22, 8.41, 15.42], [-4.45, 9.85, 16.14], [-2.23, 6.04, 16.79], [-4.45, 7.48, 17.48], [-2.23, 8.9, 18.14], [-4.45, 10.32, 18.81], [-2.23, 6.53, 19.49], [-4.45, 7.95, 20.16], [-2.23, 9.38, 20.83], [-4.45, 5.58, 21.48], [-2.23, 7.01, 22.19], [-4.45, 8.42, 22.82], [-2.23, 9.87, 23.52], [2.23, 2.03, 2.45], [-0.0, 0.59, 3.14], [2.22, 4.41, 3.78], [-0.0, 2.98, 4.49], [2.23, 1.56, 5.13], [-0.0, 0.13, 5.81], [2.23, 3.92, 6.48], [-0.0, 2.5, 7.15], [2.22, 1.08, 7.83], [-0.0, 4.87, 8.48], [2.23, 3.44, 9.18], [-0.0, 2.04, 9.83], [2.22, 0.59, 10.51], [-0.0, 4.39, 11.12], [2.23, 2.93, 12.01], [0.0, 1.52, 12.34], [0.02, 4.12, 13.64], [2.21, 0.41, 14.0], [0.0, 1.75, 14.86], [2.23, 3.19, 15.44], [0.0, 4.62, 16.15], [2.23, 0.8, 16.8], [0.0, 2.24, 17.48], [2.23, 3.66, 18.14], [0.0, 5.09, 18.82], [2.23, 1.32, 19.49], [0.0, 2.73, 20.16], [2.23, 4.16, 20.84], [0.0, 0.36, 21.48], [2.23, 1.79, 22.19], [0.0, 3.2, 22.82], [2.23, 4.64, 23.52], [2.23, 7.26, 2.45], [-0.0, 5.81, 3.14], [2.23, 9.63, 3.78], [-0.0, 8.2, 4.48], [2.23, 6.78, 5.13], [-0.0, 5.35, 5.81], [2.23, 9.15, 6.47], [-0.01, 7.72, 7.14], [2.22, 6.29, 7.82], [-0.01, 10.1, 8.47], [2.22, 8.68, 9.11], [-0.02, 7.26, 9.8], [2.22, 5.81, 10.49], [-0.02, 9.62, 11.1], [2.2, 8.17, 11.78], [-0.03, 6.75, 12.33], [0.1, 9.29, 13.65], [2.22, 5.59, 13.94], [-0.06, 6.93, 14.89], [2.24, 8.41, 15.57], [0.0, 9.85, 16.16], [2.23, 6.03, 16.8], [0.0, 7.47, 17.5], [2.23, 8.9, 18.21], [0.0, 10.33, 18.82], [2.23, 6.52, 19.5], [-0.01, 7.95, 20.17], [2.23, 9.38, 20.84], [-0.0, 5.58, 21.48], [2.23, 7.01, 22.19], [0.0, 8.42, 22.82], [2.23, 9.87, 23.53], [6.68, 7.26, 2.44], [4.45, 5.81, 3.14], [6.68, 9.63, 3.78], [4.46, 8.2, 4.48], [6.68, 6.78, 5.13], [4.45, 5.35, 5.81], [6.68, 9.15, 6.48], [4.46, 7.72, 7.14], [6.68, 6.29, 7.83], [4.46, 10.1, 8.46], [6.69, 8.66, 9.18], [4.46, 7.25, 9.8], [6.67, 5.82, 10.53], [4.49, 9.62, 11.06], [6.68, 8.17, 12.01], [4.46, 6.75, 12.34], [4.4, 9.34, 13.63], [6.74, 5.46, 13.88], [4.51, 6.94, 14.88], [6.68, 8.41, 15.41], [4.49, 9.87, 16.17], [6.68, 6.04, 16.77], [4.46, 7.47, 17.5], [6.69, 8.89, 18.13], [4.46, 10.33, 18.83], [6.69, 6.52, 19.48], [4.47, 7.95, 20.16], [6.69, 9.38, 20.83], [4.46, 5.58, 21.48], [6.69, 7.01, 22.19], [4.46, 8.42, 22.82], [6.68, 9.87, 23.52], [2.61, 8.34, 13.66]]}, "run_times": ["search for forms and paths on the learned potential PET-MAD, 31 runs (128 to 153 atoms): 1 to 1,999 s each on 8 vCPUs (AMD EPYC, AMD EPYC 9755, Intel Xeon).", "search for forms and paths on the learned potential PET-MAD, 3 runs (152 to 153 atoms): 13 to 5,490 s each on 16 vCPUs (AMD EPYC, Intel Xeon 6975P-C).", "r²SCAN relaxations of forms, paths and saddles in the DFT code, 43 runs (152 to 153 atoms): 143 to 2,274 s each on 16 vCPUs (AMD EPYC, Intel Xeon).", "force constants on the learned potential PET-MAD, from which DFT's optimiser starts, 9 runs (152 to 153 atoms): 35 to 80 s each on 8 vCPUs (AMD EPYC, AMD EPYC 9755, Intel Xeon).", "r²SCAN relaxations of forms, paths and saddles in the DFT code, 29 runs (152 to 153 atoms): 10 to 81 s each on one H100.", "r²SCAN single point, with a search for lower electronic states, in the DFT code, 13 runs (128 to 153 atoms): 36 to 74 s each on one H100.", "PBEsol stresses of the perfect crystal, for its lattice, in the DFT code (1 atoms): 5 s on 16 vCPUs (AMD EPYC).", "PBEsol single point, with a search for lower electronic states, in the DFT code, 9 runs (128 to 153 atoms): 26 to 46 s each on one H100.", "RPBE stresses of the perfect crystal, for its lattice, in the DFT code (1 atoms): 4 s on 16 vCPUs (AMD EPYC).", "RPBE single point, with a search for lower electronic states, in the DFT code, 9 runs (128 to 153 atoms): 18 to 43 s each on one H100.", "r²SCAN relaxations of forms, paths and saddles in the DFT code, 3 runs (128 to 129 atoms): 866 to 1,011 s each on 8 vCPUs (Intel Xeon).", "r²SCAN single point, with a search for lower electronic states, in the DFT code (128 atoms): 387 s on 16 vCPUs (AMD EPYC).", "PBEsol single point, with a search for lower electronic states, in the DFT code (128 atoms): 217 s on 16 vCPUs (AMD EPYC).", "RPBE single point, with a search for lower electronic states, in the DFT code (128 atoms): 160 s on 16 vCPUs (AMD EPYC)."]}